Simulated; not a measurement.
{"interface": "coincidence interface of Al3Sc(111) with Ti-terminated TiN(111)", "series": ["Clean interfaces of Al3Sc(111) with liners and caps", "Clean interfaces of conductors with Ti-terminated TiN(111)"], "method": "Plane-wave PAW r²SCAN in our DFT code, at 0 K, with a smooth cutoff centred on 510 eV. The cell is a superlattice of 156 atoms and 87 Å², with no vacuum. The wire, Al3Sc, has its own lattice, and its partner is strained to fit. The atoms and the period were relaxed with 3×3 k-points in the plane and 0.25 eV of Gaussian smearing. The works are from single points with 4×4 k-points and 0.2 eV, extrapolated to no smearing, each with a search for lower electronic states, magnetic ones included. The superlattice's k-points are staggered along z on purpose, for which our DFT code can warn of an asymmetric mesh. A parted cell has 13 Å of vacuum and a dipole correction, and was shaken and relaxed, with the atoms at the superlattice's second interface held. No reconstruction of a bare face was searched for. r²SCAN+rVV10, PBEsol and RPBE are single points on those structures, scaled to their own volumes of Al3Sc.", "search": "The learned potentials PET-MAD-XS and PET-MAD proposed forms of a slab, in three independent searches. They made 84 relaxations and 176 short anneals, over translations of one crystal and over the number of Al3Sc formula units at the interface. DFT's low forms then had 4 anneals of 20 ps on another learned potential. The orientation and the partner's termination were chosen, and not searched. The interface was kept sharp, so mixing and reaction weren't tried. The wire's termination was chosen too, and it kept its formula, though a real interface may be richer in one of its elements. r²SCAN relaxed 7 of the forms. The lowest (on the finer mesh, where several were close), or a more symmetric one within 0.03 eV of it, was closed into the superlattice, whose second interface is as cut. That was relaxed again when shaken. Nothing there was over 0.05 eV lower.", "known_errors": "On the same structures of nine interfaces with small repeats and no magnetic metal, two of them with compound wires, VASP's r²SCAN (with rVV10 for one), on other k-points, gave works of separation within 0.05 J/m², and within 1.4%, of our DFT code's. In 12 interfaces with elemental wires that were drawn at random, and in five on SiO2, further anneals of twice the length, from another seed, found no form over 0.05 eV lower. No conductor's thickness was tested. A real liner is often amorphous, off its formula, oxidised or mixed with the wire, and a small cell has no widely spaced misfit dislocations.", "lab_check": "This sort missed its lab check, of works of adhesion. Differences between pairs were off by 1.35 J/m², or 143% of their measured size. Ours was the weakest of the one to three interfaces that we calculated for a pair. Those are at 0 K, and their bare faces can be far more reactive than real ones, while most measurements were made hot.", "doubts": ["The partner is strained by up to 3.4%, which a thick film wouldn't be.", "Some of these results are doubtful; see the notes after them."], "works": {"about": "The work of adhesion parts the two materials, and leaves a perfect face of Al3Sc. It's also the work of separation. The last work parts the wire itself, and leaves its 12 nearest atoms in the cell on the partner, in the nearest minimum.", "work_of_adhesion_J_m2": {"r²SCAN": 3.97, "r²SCAN+rVV10": 4.38, "PBEsol": 4.09, "RPBE": 3.43}, "work_of_parting_within_the_wire_J_m2": {"r²SCAN": 2.72, "r²SCAN+rVV10": 3.06, "PBEsol": 2.85, "RPBE": 2.29}, "weaker_cut_by_the_works_of_separation_and_of_parting": {"within the wire": ["r²SCAN", "r²SCAN+rVV10", "PBEsol", "RPBE"]}}, "r²SCAN": {"surface_cells_of_wire_and_partner": [1, 4], "angle_between_their_shortest_lattice_vectors_deg": 0.0, "wire_strain_percent": 0, "partner_principal_strains_percent": [-3.4, -3.4], "wire_thickness_A": 14.3, "partner_thickness_A": 9.7, "wire_atoms_in_a_full_layer": 12, "wire_atoms_added_at_the_interface": 0, "wires_outer_layers": [{"atoms": 12, "spacing_from_the_partners_first_layer_A": 2.33}], "pairs_across_the_interface": {"Al-N": {"shortest_A": 3.82}, "Al-Ti": {"shortest_A": 2.82, "within_3.37_A": {"pairs_per_nm2": 31.1, "mean_A": 2.82}}, "Sc-N": {"shortest_A": 4.02}, "Sc-Ti": {"shortest_A": 3.0, "within_3.96_A": {"pairs_per_nm2": 10.4, "mean_A": 3.0}}}, "layers": {"the wire's first layer": {"Al": {"atoms": 9, "range_of_heights_A": 0.0}, "Sc": {"atoms": 3, "range_of_heights_A": 0.0}}, "the partner's first layer": {"Ti": {"atoms": 12, "range_of_heights_A": 0.06}}, "the wire's middle": {"Al": {"atoms": 18}, "Sc": {"atoms": 6}}, "the partner's middle": {"N": {"atoms": 12}, "Ti": {"atoms": 24}}}, "work_functions_of_the_bare_faces_eV": {"wire": 4.39, "partner, as strained": 4.58}, "sum_of_the_sizes_of_the_atoms_moments_muB": {"joined": 0.0, "parted between the materials": 11.2, "parted within the wire": 3.1}, "with_more_or_fewer_of_the_wires_atoms": {"about": "These are on the relaxations' mesh, with atoms taken from or given to bulk Al3Sc. The search's slabs have only about 8 Å of the wire, with a free face, and could slide and rebuild.", "lowest_slab_found_by_atoms_added_eV": {"-4": 7.23, "0": 0.0, "+4": 8.57, "+12": 1.79}}}, "structure": {"about": "The superlattice's repeat, relaxed in r²SCAN, in Å. The interface is at z = 11.99, with the wire below it, and x is the wire's [10-1].", "cell": [[5.779, 0.0, 0.0], [-2.89, 5.005, 0.0], [0.0, 0.0, 23.978]], "atoms": ["Sc -1.446 2.506 1.284", "Al 2.869 0.015 1.297", "Al 1.444 2.484 1.297", "Al 0.019 0.015 1.297", "Sc 1.444 0.838 3.652", "Al 2.892 3.338 3.670", "Al 4.334 0.842 3.670", "Al -0.004 3.338 3.670", "Al -0.004 1.674 6.033", "Al -1.446 4.171 6.033", "Al 2.892 1.674 6.033", "Sc 1.444 4.174 6.051", "Al 0.019 4.997 8.406", "Al 1.444 2.529 8.406", "Al 2.869 4.997 8.406", "Sc -1.446 2.506 8.419", "Sc 1.444 0.838 10.681", "Al 2.842 3.367 10.873", "Al 4.334 0.784 10.873", "Al 0.046 3.367 10.873", "Ti -1.446 2.506 13.105", "Ti 2.896 0.000 13.169", "Ti 5.772 0.000 13.169", "Ti 1.444 2.514 13.169", "N -0.008 1.676 14.332", "N -1.446 4.166 14.332", "N 2.896 1.676 14.332", "N 1.444 4.174 14.337", "Ti 1.444 0.838 15.559", "Ti 0.001 3.341 15.564", "Ti 4.334 0.835 15.564", "Ti 2.887 3.341 15.564", "N 1.444 2.506 16.840", "N -0.001 0.004 16.840", "N -1.446 2.506 16.840", "N 2.889 0.004 16.840", "Ti 0.001 1.671 18.117", "Ti 2.887 1.671 18.117", "Ti -1.446 4.177 18.117", "Ti 1.444 4.174 18.121", "N 1.444 0.838 19.344", "N 2.896 3.336 19.349", "N 4.334 0.846 19.349", "N -0.008 3.336 19.349", "Ti 0.006 0.008 20.512", "Ti 1.444 2.498 20.512", "Ti 2.882 0.008 20.512", "Ti -1.446 2.506 20.576", "Al 0.046 1.645 22.808", "Al -1.446 4.228 22.808", "Al 2.842 1.645 22.808", "Sc 1.444 4.174 23.000"]}, "notes_on_the_results": {"doubts": ["For the parted cell our DFT code warned of lost_moment (in PBEsol).", "For the cell that is parted in the wire our DFT code warned of lost_moment (in PBEsol and RPBE)."]}, "run_times": ["search for the interface's forms with the learned potentials PET-MAD-XS and PET-MAD, 3 runs (132 atoms): 766 to 1,194 s each on 16 vCPUs (AMD EPYC, Intel Xeon).", "r²SCAN relaxation of a bulk crystal, in our DFT code, 2 runs (4 to 8 atoms): 8 to 11 s each on 8 vCPUs (AMD EPYC).", "r²SCAN relaxation, in our DFT code, 14 runs (128 to 156 atoms): 10 to 33 s each on one H200.", "anneals by molecular dynamics, and relaxations with a learned potential, and not DFT (132 atoms): 316 s on one shared H100.", "r²SCAN single point, in our DFT code, 7 runs (132 to 156 atoms): 8 to 132 s each on one H200.", "search for the second interface's translation with the learned potential PET-MAD (156 atoms): 49 s on 8 vCPUs (Intel Xeon).", "r²SCAN+rVV10 relaxation of a bulk crystal, in our DFT code (4 atoms): 12 s on 8 vCPUs (AMD EPYC).", "r²SCAN+rVV10 single point, in our DFT code, 3 runs (156 atoms): 32 to 144 s each on one H200.", "PBEsol relaxation of a bulk crystal, in our DFT code (4 atoms): 10 s on 8 vCPUs (AMD EPYC).", "PBEsol single point, in our DFT code, 3 runs (156 atoms): 20 to 50 s each on one H200.", "RPBE relaxation of a bulk crystal, in our DFT code (4 atoms): 9 s on 8 vCPUs (AMD EPYC).", "RPBE single point, in our DFT code, 3 runs (156 atoms): 19 to 55 s each on one H200."]}